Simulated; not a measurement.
{"material": "amorphous Si₅₁La₄₉ oxynitride with 14% N", "family": "silicate, aluminate and oxynitride glasses", "design": {"Al": 0, "Mg": 0, "Sr": 0, "La": 49, "Y": 0, "Sc": 0, "Ta": 0, "Ti": 0, "nitrogen": 14}, "nominal_atomic_percent": {"Si": 19.32, "La": 18.56, "O": 53.43, "N": 8.7}, "method": "One small cell of this glass, which a learned potential quenched from the melt. r²SCAN in the DFT code relaxed the atoms without spin, in a cell whose volume the potential had set, and HSE06 was run on the result. A gap lies between a cell's highest filled and lowest empty levels at Γ, so tail and defect states count. The formation energy is from the elements' crystals and O₂ and N₂ molecules, with no correction. The quench is many orders of magnitude faster than any real melt's, and the glass has no hydrogen or pores, so a deposited film may be denser or lighter. This composition may crystallise, unmix or lose nitrogen when it is really melted.", "check_against_measurements": "None of these values has been checked against measurements.", "atoms_in_the_cell": {"La": 15, "N": 7, "O": 42, "Si": 15}, "shows_crystalline_order": false, "formation_energy_ev_per_atom": -3.058, "r2scan_gap_ev": 3.497, "hse06_gap_ev": 4.559, "relaxation": {"converged": true, "steps": 14, "energy_change_ev": -0.258, "largest_force_left_ev_per_angstrom": 0.026}, "structure_from_the_learned_potential": {"cubic_cell_side_angstrom": 10.502, "positions_angstrom": {"La": [[6.094, 1.567, 1.035], [9.799, 1.548, 2.115], [8.242, 5.015, 7.49], [0.674, 6.372, 10.076], [9.659, 7.808, 2.974], [5.696, 8.729, 6.1], [8.199, 0.674, 7.757], [2.59, 3.08, 5.743], [3.898, 7.925, 2.695], [7.777, 8.007, 9.493], [4.585, 5.891, 8.823], [7.207, 5.142, 1.162], [2.218, 1.917, 9.777], [6.567, 2.492, 4.944], [1.642, 6.857, 6.02]], "N": [[2.47, 9.246, 7.005], [9.367, 2.96, 8.439], [1.06, 1.386, 7.514], [9.668, 7.028, 8.086], [5.723, 0.67, 9.166], [7.768, 8.79, 7.018], [5.478, 9.455, 0.86]], "O": [[1.502, 0.299, 5.153], [7.527, 7.783, 1.544], [9.799, 7.451, 5.395], [8.169, 2.752, 0.405], [8.357, 4.373, 5.264], [3.845, 2.19, 7.733], [10.254, 9.6, 6.801], [0.124, 10.081, 3.106], [5.965, 8.772, 3.453], [5.736, 0.629, 6.436], [10.107, 8.244, 0.629], [3.467, 5.295, 6.717], [0.665, 0.361, 0.559], [5.085, 1.46, 3.289], [6.477, 2.769, 7.485], [0.307, 2.99, 0.324], [1.787, 8.292, 4.008], [5.416, 8.409, 8.765], [7.7, 10.457, 2.146], [0.987, 9.028, 9.266], [5.946, 6.098, 6.687], [9.031, 10.123, 9.674], [0.77, 6.185, 2.06], [0.578, 3.901, 6.564], [2.496, 4.259, 2.017], [2.623, 7.198, 8.781], [5.169, 3.897, 1.23], [3.383, 9.755, 9.618], [3.588, 1.578, 1.168], [8.028, 3.074, 3.097], [4.08, 6.234, 1.036], [6.785, 5.865, 9.507], [2.925, 10.283, 2.98], [9.253, 5.017, 10.225], [4.291, 6.932, 4.855], [10.485, 3.889, 3.285], [8.573, 5.666, 2.988], [3.125, 4.323, 10.01], [9.24, 1.86, 6.068], [1.894, 5.288, 4.359], [5.003, 4.2, 4.917], [2.53, 2.237, 3.641]], "Si": [[2.461, 8.823, 8.612], [3.53, 1.349, 2.778], [1.214, 10.389, 6.715], [5.042, 9.692, 9.742], [1.297, 4.904, 2.922], [10.44, 9.642, 10.336], [9.438, 3.379, 10.048], [10.347, 2.547, 7.102], [4.741, 5.592, 5.691], [1.549, 9.891, 3.827], [8.923, 4.3, 3.771], [9.342, 8.169, 6.816], [3.714, 4.625, 1.013], [5.341, 1.596, 7.765], [6.702, 9.146, 2.016]]}}, "structure_relaxed_by_dft": {"cubic_cell_side_angstrom": 10.502, "positions_angstrom": {"La": [[6.24, 1.488, 1.031], [10.176, 1.74, 2.226], [8.131, 5.004, 7.561], [0.485, 6.485, 10.027], [9.595, 7.896, 3.009], [5.654, 8.749, 6.105], [8.29, 0.697, 7.627], [2.678, 2.975, 5.508], [3.722, 7.706, 2.777], [7.625, 8.15, 9.509], [4.545, 5.902, 8.864], [7.172, 5.222, 1.191], [2.344, 1.898, 9.683], [6.541, 2.549, 4.875], [1.555, 6.793, 6.096]], "N": [[2.423, 9.139, 7.076], [9.458, 3.05, 8.383], [1.045, 1.3, 7.585], [9.695, 6.997, 8.03], [5.627, 0.785, 9.152], [7.75, 8.788, 7.02], [5.595, 9.473, 0.705]], "O": [[1.668, 0.295, 5.207], [7.443, 7.723, 1.578], [9.712, 7.425, 5.36], [8.338, 2.609, 0.404], [8.382, 4.419, 5.288], [3.87, 2.206, 7.495], [10.258, 9.561, 6.726], [0.127, 10.112, 3.185], [5.745, 8.672, 3.386], [5.861, 0.653, 6.416], [9.966, 8.356, 0.661], [3.406, 5.284, 6.769], [0.637, 0.426, 0.527], [4.708, 1.583, 3.554], [6.51, 2.836, 7.436], [0.46, 3.114, 0.244], [1.699, 8.271, 4.12], [5.318, 8.509, 8.652], [7.56, 10.355, 2.324], [0.919, 9.011, 9.309], [5.891, 6.084, 6.735], [8.998, 10.162, 9.612], [0.865, 6.308, 2.054], [0.803, 3.826, 6.489], [2.596, 4.332, 2.055], [2.588, 7.196, 8.968], [5.312, 3.744, 1.462], [3.312, 9.805, 9.645], [3.689, 1.458, 1.119], [8.126, 3.092, 3.113], [4.37, 6.088, 1.1], [6.762, 5.946, 9.497], [2.91, 10.133, 2.935], [9.166, 4.979, 10.233], [4.256, 6.945, 4.933], [0.034, 4.046, 3.305], [8.582, 5.718, 2.997], [3.442, 4.128, 10.082], [9.376, 1.892, 6.012], [2.009, 5.348, 4.323], [4.933, 4.235, 4.932], [2.031, 2.005, 3.231]], "Si": [[2.412, 8.801, 8.697], [3.367, 1.256, 2.686], [1.233, 10.337, 6.741], [4.978, 9.781, 9.673], [1.362, 5.016, 2.897], [10.375, 9.716, 10.334], [9.513, 3.36, 10.032], [10.46, 2.558, 7.08], [4.673, 5.596, 5.761], [1.56, 9.876, 3.875], [8.938, 4.36, 3.787], [9.31, 8.147, 6.791], [3.906, 4.501, 1.1], [5.374, 1.653, 7.694], [6.587, 9.07, 2.025]]}}, "run_times": ["a learned potential's quench at 7 K/ps in LAMMPS, 4 melts to a run, 4 runs (401 to 404 atoms): 2,906 to 3,368 s each on 4 vCPUs (Intel Xeon).", "a learned potential's quench of 6 small cells in LAMMPS (79 atoms): 244 s on 4 vCPUs (AMD EPYC).", "r²SCAN relaxation, 6 runs (79 to 82 atoms): 41 to 98 s each on 16 vCPUs (Intel Xeon).", "r²SCAN single point, 6 runs (79 to 82 atoms): 8 to 13 s each on 16 vCPUs (Intel Xeon).", "HSE06 single point, 6 runs (79 to 82 atoms): 26 to 56 s each on 16 vCPUs (Intel Xeon)."]}